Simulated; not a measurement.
{"material": "P4₂/mnm MgH₂(100) on I-42d AgAlTe₂(110)", "family": "junctions of semiconductors and insulators", "design": {"substrate": "AgAlTe2", "film": "MgH2", "fit": 1}, "method": "One abrupt interface between two stoichiometric slabs in vacuum, at 0 K, with the film strained to the substrate. Indices are on the axes of each space group's standard setting. Each crystal was relaxed beforehand in r²SCAN+rVV10 in VASP. The learned potential PET-MAD ranked its faces and endings, and with D3 chose the arrangement, and but for magnetic metals and some other magnets set the film's thinning and inner displacements and each slab's far face, which DFT holds as they are. r²SCAN+rVV10 in our DFT code (PAW, 480 eV, dipole correction) relaxed up to 6 Å on each side of the interface, and the same atoms of each slab alone, for up to three pairs of endings. The values are those of the pair with the highest work of separation less the cost of its two cuts, which is the potential's less what the bare slabs gain in DFT. Band edges are those of the unstrained bulk crystals in HSE06, plus any spin–orbit shift from r²SCAN in VASP, lined up by the atoms' potentials in each slab's middle, and followed to the interface along any field there.", "check_against_measurements": {"summary": "The valence offsets were compared with published measurements on 103 pairs, whatever face was measured, and the conduction offsets on 40, many of them derived from measured gaps. They were 0.91 and 0.93 eV off (root mean square). Half of the valence offsets were within 0.38 eV, but 19 missed by over 1 eV, and the worst by 3.9 eV. Sorted afterwards, those with a face that is said to be made neutral by a partly filled plane, or with a warning of a field, did no better than predicting no change, and those with a gap of over 6 eV were about 1.2 eV off. The work and the dipole are unchecked. About a fifth of the library was added after this comparison: most of its magnets, ordered alloys and semimetals, every crystal of over 24 atoms, and those with Pr, Nd or a noble gas.", "properties": {"valence offset": {"bar": "missed, with a mean error in a change of 0.92 eV, against a bar of 0.35 and 1.76 for predicting no change", "least_change_taken_as_resolved": "0.95 eV"}, "conduction offset": {"bar": "missed, with a mean error in a change of 0.70 eV, against a bar of 0.35 and 1.42 for predicting no change", "least_change_taken_as_resolved": "0.95 eV"}}}, "known_limit": "Our DFT code often warns that a k-mesh, which is shifted off Γ, lacks the crystal's symmetry. For 107 bulk crystals with that warning, the HSE06 gaps were within 0.1 eV of VASP's. Its effect on the slabs is untested.", "warnings": ["Nothing tests how far the two crystals would react in time, or whether this interface could be grown. Other faces, endings or oxygen contents can give very different values."], "substrate": {"formula": "AgAlTe2", "space_group": "I-42d", "lattice_lengths_A": [6.338, 6.338, 12.03], "face": "(110)", "cells_in_the_ending": 1, "outer_planes_before_relaxing": "AgAlTe₂, AgAlTe₂ at 2.3 Å", "on_the_relaxed_bare_face": "each element's outermost atom lies at a depth of 0.0 Å for Te, 1.3 Å for Al and 1.3 Å for Ag", "hse06_gap_eV": 1.96, "r2scan_rvv10_gap_without_spin_orbit_coupling_eV": 1.71, "spin_orbit_coupling_included": true, "bare_ionisation_energy_eV": 5.51, "bare_electron_affinity_eV": 3.55}, "film": {"formula": "MgH2", "space_group": "P4_2/mnm", "lattice_lengths_A": [4.468, 4.468, 2.988], "face": "(100)", "cells_in_the_ending": 1, "outer_planes_before_relaxing": "H, Mg at 0.9 Å, H at 1.7 Å, H at 2.2 Å", "on_the_relaxed_bare_face": "each element's outermost atom lies at a depth of 0.0 Å for H and 1.0 Å for Mg", "note": "The lattice lengths are the unstrained crystal's, and the bare levels the strained film's.", "hse06_gap_eV": 4.88, "r2scan_rvv10_gap_without_spin_orbit_coupling_eV": 4.37, "spin_orbit_coupling_included": false, "bare_ionisation_energy_eV": 7.26, "bare_electron_affinity_eV": 2.38}, "fit": "4 cells of MgH₂(100) on 1 of AgAlTe₂(110), with [012] along [1-11], in 53.9 Å² and 144 atoms; the film is strained by +0.7% and +0.3% in the plane and −0.4% along its normal", "values": {"valence_offset_eV": -2.47, "conduction_offset_eV": 0.44, "work_of_separation_J_per_m2": 0.57, "shortest_distance_across_A": 1.69, "interface_dipole_eV": -0.73, "alignment": "straddling (type I), with the lower conduction edge in AgAlTe₂ and the higher valence edge in AgAlTe₂"}, "standard_errors": {}, "definitions": {"valence_offset_eV": "The film's valence edge less the substrate's.", "conduction_offset_eV": "The film's conduction edge less the substrate's.", "work_of_separation_J_per_m2": "The energy to part the interface into two relaxed slabs, with the film still strained.", "shortest_distance_across_A": "The shortest distance between an atom of the substrate and one of the film.", "interface_dipole_eV": "How far joining raises the film's levels against the substrate's, from where a common vacuum level puts them."}, "search": ["the learned potential PET-MAD, with D3's dispersion, relaxed 32 placings, and has a work of separation of 0.65 J/m² for this one", "AgAlTe₂ ends, before relaxing and in one cell of its face, in AgAlTe₂, AgAlTe₂ at 2.3 Å", "MgH₂ ends, before relaxing and in one cell of its face, in H, Mg at 0.9 Å, H at 1.7 Å, H at 2.2 Å"], "other_endings": [], "bonding": "shortest distance across 1.69 Å (H–Al, the film's atom first); contacts within 1.17 times their covalent radii and 0.7 Å of both atoms' shortest: H–Al 1.9 per nm² at 1.69 Å, H–Ag 1.9 per nm² at 1.82 Å, Mg–Te 3.7 per nm² at 2.84–3.03 Å", "structure": {"cell_A": [[7.501, 0.0, 0.0], [-2.146, 7.187, 0.0], [0.0, 0.0, 53.76]], "symbols": "Te Ag Al Te Te Ag Al Te Te Ag Al Te Te Ag Al Te Te Ag Al Te Te Ag Al Te Te Ag Al Te Te Ag Al Te Te Ag Al Te H Mg H H Mg H H Mg H H Mg H H Mg H H Mg H H Mg H H Mg H H Mg H H Mg H H Mg H H Mg H H Mg H H Mg H H Mg H H Mg H H Mg H H Mg H H Mg H H Mg H H Mg H H Mg H H Mg H H Mg H H Mg H H Mg H H Mg H H Mg H H Mg H H Mg H H Mg H H Mg H H Mg H H Mg H H Mg H H Mg H", "substrate_atoms": 36, "positions_from_the_learned_potential_A": [[0.2, 2.84, 6.96], [7.16, 0.5, 8.23], [2.14, 3.8, 8.22], [2.62, 6.29, 7.61], [3.98, 2.7, 9.7], [-0.66, 3.46, 9.51], [3.73, 0.08, 9.79], [-0.85, 6.29, 9.94], [2.86, 6.36, 11.92], [2.68, 3.59, 12.01], [0.0, 0.0, 12.01], [0.08, 2.62, 12.11], [-0.99, 6.22, 14.16], [3.75, -0.0, 14.26], [-1.07, 3.59, 14.26], [3.94, 2.77, 14.35], [0.19, 2.77, 16.41], [0.0, 0.0, 16.5], [2.68, 3.59, 16.5], [2.76, 6.22, 16.59], [3.83, 2.62, 18.65], [-1.07, 3.59, 18.74], [3.75, -0.0, 18.74], [-0.89, 6.36, 18.83], [2.88, 6.34, 20.85], [2.71, 3.56, 21.02], [0.0, 0.0, 20.98], [0.09, 2.62, 21.06], [-1.0, 6.2, 23.11], [1.6, 7.12, 23.16], [6.43, 3.58, 23.21], [3.97, 2.71, 23.34], [0.22, 2.87, 25.36], [7.49, 0.02, 25.39], [2.66, 3.81, 25.3], [2.71, 6.34, 25.56], [1.07, 1.21, 46.8], [-0.2, 7.06, 45.83], [2.77, 3.49, 45.0], [2.66, 0.82, 44.38], [2.02, 2.48, 43.57], [3.75, 2.28, 42.71], [1.2, 1.39, 42.2], [-0.26, 6.97, 41.36], [2.83, 3.57, 40.49], [2.7, 0.88, 40.0], [2.02, 2.48, 39.14], [3.75, 2.28, 38.27], [1.2, 1.38, 37.78], [-0.26, 6.97, 36.91], [2.83, 3.57, 36.04], [2.7, 0.88, 35.56], [2.02, 2.48, 34.69], [3.75, 2.28, 33.82], [1.2, 1.38, 33.33], [-0.28, 6.96, 32.48], [2.82, 3.54, 31.66], [2.67, 0.85, 31.1], [2.0, 2.47, 30.3], [3.75, 2.35, 29.5], [1.27, 1.5, 28.75], [-0.3, 6.9, 28.17], [3.08, 3.32, 26.84], [1.33, 6.6, 46.8], [2.21, 5.26, 45.83], [5.18, 1.69, 45.0], [2.93, 6.22, 44.38], [4.43, 0.68, 43.57], [6.16, 0.48, 42.71], [1.47, 6.78, 42.2], [2.15, 5.17, 41.36], [5.25, 1.78, 40.49], [2.97, 6.27, 40.0], [4.43, 0.68, 39.14], [6.16, 0.49, 38.27], [1.47, 6.77, 37.78], [2.15, 5.17, 36.91], [5.25, 1.78, 36.04], [2.97, 6.27, 35.56], [4.43, 0.68, 34.69], [6.16, 0.49, 33.82], [1.47, 6.77, 33.33], [2.14, 5.16, 32.48], [5.24, 1.75, 31.64], [2.92, 6.22, 31.06], [4.45, 0.72, 30.29], [6.21, 0.49, 29.42], [1.5, 6.95, 28.89], [2.05, 5.29, 28.12], [5.24, 1.83, 27.25], [6.16, 3.0, 46.8], [-0.46, 1.66, 45.83], [0.36, 5.29, 45.0], [0.25, 2.62, 44.38], [-0.39, 4.28, 43.57], [1.34, 4.08, 42.71], [6.29, 3.18, 42.2], [6.97, 1.58, 41.36], [0.42, 5.37, 40.49], [0.29, 2.68, 40.0], [-0.39, 4.28, 39.14], [1.33, 4.08, 38.27], [6.29, 3.18, 37.78], [6.97, 1.58, 36.91], [0.42, 5.37, 36.04], [0.29, 2.68, 35.56], [-0.39, 4.28, 34.69], [1.33, 4.08, 33.82], [6.29, 3.18, 33.33], [6.98, 1.58, 32.49], [0.41, 5.35, 31.63], [0.27, 2.66, 31.1], [-0.36, 4.3, 30.24], [1.46, 4.11, 29.48], [6.4, 3.26, 28.86], [6.92, 1.53, 27.98], [0.29, 5.3, 27.54], [3.75, 4.8, 46.8], [4.63, 3.46, 45.83], [-2.05, 7.08, 45.0], [5.34, 4.42, 44.38], [4.7, 6.07, 43.57], [-1.08, 5.88, 42.71], [3.88, 4.98, 42.2], [4.56, 3.38, 41.36], [-1.99, 7.17, 40.49], [5.38, 4.47, 40.0], [4.69, 6.07, 39.14], [-1.08, 5.88, 38.27], [3.88, 4.98, 37.78], [4.56, 3.38, 36.91], [-1.99, 7.17, 36.04], [5.38, 4.47, 35.56], [4.69, 6.07, 34.69], [-1.08, 5.88, 33.82], [3.88, 4.98, 33.33], [4.56, 3.37, 32.48], [-2.04, 7.14, 31.66], [5.34, 4.42, 31.07], [4.67, 6.05, 30.3], [-1.09, 5.98, 29.59], [3.93, 5.0, 28.69], [4.61, 3.29, 28.13], [-1.88, 7.11, 27.17]], "relaxed_positions_A": [[0.2, 2.84, 6.96], [7.16, 0.5, 8.23], [2.14, 3.8, 8.22], [2.62, 6.29, 7.61], [3.98, 2.7, 9.7], [-0.66, 3.46, 9.51], [3.73, 0.08, 9.79], [-0.85, 6.29, 9.94], [2.86, 6.36, 11.92], [2.68, 3.59, 12.01], [0.0, 0.0, 12.01], [0.08, 2.62, 12.11], [-0.99, 6.22, 14.16], [3.75, 0.0, 14.26], [-1.07, 3.59, 14.26], [3.94, 2.77, 14.35], [0.19, 2.77, 16.41], [0.0, 0.0, 16.5], [2.68, 3.59, 16.5], [2.76, 6.22, 16.59], [3.83, 2.62, 18.65], [-1.07, 3.59, 18.74], [3.75, 0.0, 18.74], [-0.89, 6.36, 18.83], [2.89, 6.33, 20.84], [2.72, 3.55, 21.03], [0.0, 0.01, 20.97], [0.09, 2.63, 21.06], [-1.0, 6.21, 23.11], [1.6, 7.12, 23.12], [6.42, 3.58, 23.2], [3.96, 2.72, 23.35], [0.22, 2.85, 25.33], [7.5, -0.01, 25.39], [2.64, 3.86, 25.29], [2.68, 6.4, 25.56], [1.07, 1.21, 46.85], [-0.2, 7.06, 45.88], [2.77, 3.49, 45.06], [2.66, 0.83, 44.43], [2.02, 2.48, 43.62], [3.74, 2.28, 42.76], [1.2, 1.39, 42.26], [-0.26, 6.97, 41.41], [2.83, 3.58, 40.54], [2.7, 0.88, 40.06], [2.02, 2.48, 39.19], [3.74, 2.28, 38.32], [1.2, 1.39, 37.83], [-0.26, 6.97, 36.96], [2.83, 3.58, 36.1], [2.7, 0.88, 35.61], [2.02, 2.48, 34.74], [3.74, 2.28, 33.87], [1.2, 1.39, 33.38], [-0.27, 6.96, 32.51], [2.82, 3.56, 31.67], [2.68, 0.86, 31.13], [2.0, 2.47, 30.3], [3.75, 2.34, 29.49], [1.26, 1.49, 28.76], [-0.3, 6.88, 28.15], [3.06, 3.37, 26.85], [1.33, 6.6, 46.85], [2.21, 5.26, 45.88], [5.18, 1.69, 45.06], [2.92, 6.22, 44.43], [4.43, 0.68, 43.62], [6.16, 0.49, 42.76], [1.47, 6.78, 42.26], [2.15, 5.18, 41.41], [5.24, 1.78, 40.54], [2.96, 6.27, 40.06], [4.43, 0.68, 39.19], [6.16, 0.49, 38.32], [1.46, 6.78, 37.83], [2.15, 5.18, 36.96], [5.24, 1.78, 36.1], [2.96, 6.27, 35.61], [4.43, 0.68, 34.74], [6.16, 0.49, 33.87], [1.46, 6.78, 33.38], [2.14, 5.16, 32.52], [5.24, 1.76, 31.66], [2.94, 6.23, 31.1], [4.45, 0.71, 30.3], [6.19, 0.5, 29.41], [1.49, 6.93, 28.9], [2.06, 5.27, 28.09], [5.22, 1.84, 27.22], [6.16, 3.01, 46.85], [-0.47, 1.67, 45.88], [0.36, 5.29, 45.06], [0.25, 2.62, 44.43], [-0.4, 4.28, 43.62], [1.33, 4.08, 42.76], [6.29, 3.19, 42.26], [6.97, 1.58, 41.41], [0.42, 5.37, 40.54], [0.29, 2.68, 40.06], [-0.4, 4.28, 39.19], [1.33, 4.08, 38.32], [6.29, 3.18, 37.83], [6.97, 1.58, 36.96], [0.42, 5.37, 36.1], [0.29, 2.68, 35.61], [-0.4, 4.28, 34.74], [1.33, 4.08, 33.87], [6.29, 3.18, 33.38], [6.98, 1.59, 32.52], [0.41, 5.36, 31.64], [0.27, 2.67, 31.13], [-0.36, 4.3, 30.23], [1.46, 4.11, 29.48], [6.37, 3.24, 28.88], [6.91, 1.53, 27.94], [0.29, 5.25, 27.58], [3.74, 4.8, 46.85], [4.62, 3.46, 45.88], [-2.06, 7.08, 45.06], [5.34, 4.42, 44.43], [4.69, 6.07, 43.62], [-1.08, 5.88, 42.76], [3.88, 4.98, 42.26], [4.56, 3.38, 41.41], [-1.99, 7.17, 40.54], [5.38, 4.47, 40.06], [4.69, 6.07, 39.19], [-1.08, 5.88, 38.32], [3.88, 4.98, 37.83], [4.56, 3.38, 36.96], [-1.99, 7.17, 36.1], [5.38, 4.47, 35.61], [4.69, 6.07, 34.74], [-1.08, 5.88, 33.87], [3.88, 4.98, 33.38], [4.56, 3.38, 32.52], [-2.02, 7.16, 31.67], [5.35, 4.43, 31.1], [4.68, 6.07, 30.3], [-1.09, 5.98, 29.58], [3.92, 4.99, 28.72], [4.6, 3.28, 28.13], [-1.89, 7.07, 27.19]], "largest_force_eV_per_A": 0.065}, "run_times": ["structure search with the learned potential PET-MAD and D3 (144 atoms): 289 s on 16 vCPUs (AMD EPYC).", "r²SCAN+rVV10 potentials and edges of a bulk crystal in our DFT code, 2 runs (6 to 8 atoms): 4 to 5 s each on 16 vCPUs (AMD EPYC).", "HSE06 band edges of a bulk crystal in our DFT code, 2 runs (6 to 8 atoms): 4 to 17 s each on 16 vCPUs (AMD EPYC).", "r²SCAN+rVV10 relaxation of a slab in our DFT code, 3 runs (36 to 144 atoms): 44 to 445 s each on 16 vCPUs (Intel Xeon).", "r²SCAN+rVV10 single point of a slab in our DFT code, 3 runs (36 to 144 atoms): 30 to 177 s each on 16 vCPUs (Intel Xeon)."]}